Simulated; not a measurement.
{"material": "amorphous Si₇₅Sr₂₅ oxide", "family": "silicate, aluminate and oxynitride glasses", "design": {"Al": 0, "Mg": 0, "Sr": 25, "La": 0, "Y": 0, "Sc": 0, "Ta": 0, "Ti": 0, "nitrogen": 0}, "nominal_atomic_percent": {"Si": 27.27, "Sr": 9.09, "O": 63.64}, "method": "One small cell of this glass, which a learned potential quenched from the melt. r²SCAN in the DFT code relaxed the atoms without spin, in a cell whose volume the potential had set, and HSE06 was run on the result. A gap lies between a cell's highest filled and lowest empty levels at Γ, so tail and defect states count. The formation energy is from the elements' crystals and O₂ and N₂ molecules, with no correction. The quench is many orders of magnitude faster than any real melt's, and the glass has no hydrogen or pores, so a deposited film may be denser or lighter. This composition may crystallise or unmix when it is really melted.", "check_against_measurements": "None of these values has been checked against measurements.", "atoms_in_the_cell": {"O": 51, "Si": 22, "Sr": 7}, "shows_crystalline_order": false, "formation_energy_ev_per_atom": -3.03, "r2scan_gap_ev": 4.37, "hse06_gap_ev": 5.449, "relaxation": {"converged": true, "steps": 11, "energy_change_ev": -0.177, "largest_force_left_ev_per_angstrom": 0.029}, "structure_from_the_learned_potential": {"cubic_cell_side_angstrom": 10.647, "positions_angstrom": {"O": [[8.866, 5.272, 2.351], [5.637, 10.279, 6.664], [1.17, 9.062, 4.002], [3.994, 0.412, 1.195], [9.683, 10.072, 7.567], [10.092, 1.045, 3.971], [2.247, 6.629, 0.309], [8.269, 7.384, 0.907], [6.044, 4.846, 7.847], [0.427, 7.577, 7.583], [8.218, 2.682, 6.549], [1.563, 4.455, 9.635], [2.833, 6.95, 8.397], [7.029, 6.902, 9.257], [4.653, 5.979, 9.959], [7.85, 3.839, 4.269], [1.477, 4.502, 1.686], [2.336, 2.822, 7.771], [3.686, 3.034, 1.979], [5.323, 2.324, 0.033], [10.406, 3.348, 5.099], [7.014, 9.417, 10.289], [9.033, 5.181, 6.297], [0.163, 2.291, 9.329], [3.01, 7.474, 3.935], [3.68, 10.059, 4.572], [7.395, 6.665, 4.91], [6.848, 4.565, 10.307], [2.696, 2.176, 10.347], [8.361, 0.527, 1.909], [4.864, 6.036, 5.007], [8.596, 7.782, 6.899], [10.044, 7.144, 4.841], [6.265, 5.43, 2.946], [3.808, 8.554, 10.292], [5.756, 8.085, 3.333], [1.59, 2.522, 3.431], [1.376, 1.336, 5.794], [3.979, 1.647, 5.983], [2.461, 8.59, 6.319], [2.935, 4.742, 3.859], [7.14, 3.234, 1.799], [5.975, 0.839, 4.397], [10.556, 7.37, 2.306], [9.28, 9.362, 3.604], [0.204, 10.415, 1.625], [7.874, 2.223, 9.99], [10.341, 5.774, 0.239], [9.276, 8.282, 9.405], [2.268, 6.069, 6.033], [2.829, 0.227, 7.899]], "Si": [[6.069, 5.573, 9.255], [6.799, 3.013, 0.209], [3.246, 6.058, 4.721], [8.898, 3.705, 5.527], [7.795, 8.039, 10.115], [0.581, 2.037, 4.586], [3.897, 1.949, 0.773], [4.852, 0.303, 5.42], [3.449, 7.063, 9.881], [9.475, 6.469, 1.446], [2.421, 3.704, 2.729], [10.426, 8.221, 3.702], [1.276, 5.321, 0.31], [1.661, 2.84, 9.272], [2.624, 8.855, 4.754], [1.95, 7.275, 7.118], [2.587, 1.431, 6.916], [9.679, 0.089, 2.665], [6.051, 6.697, 3.989], [8.754, 6.699, 5.736], [9.739, 8.507, 7.843], [7.532, 4.446, 2.773]], "Sr": [[5.678, 3.599, 5.924], [6.195, 10.146, 2.222], [2.31, 9.245, 1.462], [9.025, 3.898, 8.729], [9.402, 0.379, 10.131], [4.859, 10.318, 9.041], [8.06, 0.185, 5.875]]}}, "structure_relaxed_by_dft": {"cubic_cell_side_angstrom": 10.647, "positions_angstrom": {"O": [[8.858, 5.244, 2.358], [5.621, 10.231, 6.632], [1.158, 9.076, 3.938], [4.097, 0.516, 1.113], [9.654, 9.945, 7.504], [10.153, 1.014, 3.944], [2.246, 6.602, 0.29], [8.235, 7.355, 0.93], [6.207, 4.863, 7.861], [0.422, 7.47, 7.675], [8.201, 2.637, 6.496], [1.522, 4.467, 9.615], [2.924, 7.201, 8.432], [6.874, 7.047, 9.301], [4.606, 5.867, 9.874], [7.834, 3.776, 4.231], [1.474, 4.487, 1.684], [2.352, 2.82, 7.772], [3.699, 3.081, 1.99], [5.266, 2.557, 10.605], [10.419, 3.293, 5.075], [7.099, 9.494, 10.357], [9.038, 5.115, 6.2], [0.142, 2.291, 9.265], [2.994, 7.461, 4.022], [3.643, 10.043, 4.579], [7.406, 6.683, 4.871], [6.937, 4.678, 10.331], [2.631, 2.214, 10.377], [8.38, 0.583, 1.913], [4.876, 6.003, 5.016], [8.577, 7.6, 6.998], [10.036, 7.208, 4.879], [6.26, 5.428, 2.936], [3.952, 8.466, 10.48], [5.736, 8.079, 3.333], [1.636, 2.492, 3.433], [1.403, 1.306, 5.813], [3.999, 1.632, 6.003], [2.298, 8.629, 6.316], [2.881, 4.756, 3.906], [7.124, 3.229, 1.769], [5.956, 0.808, 4.372], [10.514, 7.353, 2.328], [9.257, 9.368, 3.549], [0.207, 10.423, 1.569], [7.806, 2.265, 9.952], [10.338, 5.777, 0.265], [9.263, 8.248, 9.437], [2.357, 6.064, 6.155], [2.847, 0.241, 7.956]], "Si": [[6.096, 5.608, 9.255], [6.783, 3.111, 0.175], [3.253, 6.053, 4.787], [8.899, 3.64, 5.463], [7.787, 8.073, 10.163], [0.623, 1.995, 4.586], [3.907, 2.058, 0.723], [4.849, 0.284, 5.405], [3.495, 7.046, 9.944], [9.453, 6.45, 1.462], [2.425, 3.715, 2.744], [10.404, 8.237, 3.691], [1.263, 5.312, 0.308], [1.633, 2.852, 9.248], [2.568, 8.86, 4.765], [1.955, 7.306, 7.177], [2.611, 1.416, 6.947], [9.694, 0.098, 2.629], [6.038, 6.693, 3.973], [8.748, 6.65, 5.722], [9.714, 8.409, 7.869], [7.512, 4.429, 2.76]], "Sr": [[5.706, 3.565, 5.984], [6.234, 10.155, 2.169], [2.388, 9.444, 1.438], [8.989, 3.883, 8.658], [9.357, 0.411, 10.144], [4.883, 10.137, 8.984], [8.029, 0.116, 5.821]]}}, "run_times": ["a learned potential's quench at 7 K/ps in LAMMPS, 4 melts to a run, 4 runs (399 to 401 atoms): 3,678 to 4,026 s each on 4 vCPUs (AMD EPYC).", "a learned potential's quench of 6 small cells in LAMMPS (80 atoms): 277 s on 4 vCPUs (AMD EPYC).", "r²SCAN relaxation, 6 runs (80 to 82 atoms): 20 to 71 s each on 16 vCPUs (AMD EPYC, Intel Xeon).", "r²SCAN single point, 6 runs (80 to 82 atoms): 4 to 12 s each on 16 vCPUs (AMD EPYC).", "HSE06 single point, 6 runs (80 to 82 atoms): 11 to 41 s each on 16 vCPUs (AMD EPYC, Intel Xeon)."]}